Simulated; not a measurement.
{"formula": "PtGe4", "space_group": "P4/nbm", "property": "Bader charges", "method": {"name": "r²SCAN, with Bader's analysis of the density", "program": "our DFT code", "known_error": "In our tests on over 100 crystals, our DFT code's and VASP's mean charges of an element differed by 0.01 e in the median, and by about 0.3 e at most, in perchlorates, where our DFT code's match a calculation with all the electrons."}, "notes": ["A Bader charge is not an oxidation state: in a salt it's usually smaller, and in an alloy it also counts how the atoms share the space.", "Our own script averages the atoms' charges, and gives any maximum of the density on a bond between two like atoms of a non-metal or metalloid to those atoms.", "Electrons between the atoms, as in an electride, count as an atom's unless the density has a maximum there.", "The values leave out spin–orbit coupling."], "values": {"mean_charges_e": {"Pt": -1.04, "Ge": 0.26}, "mean_basin_volumes_Å3": {"Pt": 21.1, "Ge": 17.1}}, "structure": {"origin_choice": 2, "cell": {"a": 6.012, "c": 4.952}, "sites": [["Pt", "2a", 0.25, 0.25, 0], ["Ge", "8m", 0.0878, 0.9122, 0.2632]], "relaxed_in": "r²SCAN", "starting_structure": "a guess, made by putting other elements into another crystal's structure, and relaxing or resizing it with learned potentials"}, "ground_state": {"method": "r²SCAN", "program": "our DFT code", "energy_above_hull_meV_per_atom": 223, "magnetic_order": "none"}, "notes_on_the_results": {"notes": ["The remaining notes are on the crystal's structure and ground state.", "Another structure of this formula, one built by analogy with a form of PtSn₄, in space group Ccce, lies 60 meV per atom below the crystal."]}, "run_times": {"this_property": ["Our DFT code, r²SCAN single point with Bader charges (10 atoms, 490 k-points): 26 s on 4 vCPUs (AMD EPYC)."]}}